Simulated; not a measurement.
{"material": "P4₂/mnm TaO₂(110) on Cmc2₁ Ag₅SbS₄(110)", "family": "metals on semiconductors and insulators", "design": {"substrate": "Ag5SbS4", "film": "TaO2", "fit": 1}, "method": "One abrupt interface between two stoichiometric slabs in vacuum, at 0 K, with the film strained to the substrate. Indices are on the axes of each space group's standard setting. Each crystal was relaxed beforehand in r²SCAN+rVV10 in VASP. The learned potential PET-MAD ranked its faces and endings, and with D3 chose the arrangement, and but for magnetic metals and some other magnets set the film's thinning and inner displacements and each slab's far face, which DFT holds as they are. r²SCAN+rVV10 in our DFT code (PAW, 480 eV, dipole correction) relaxed up to 6 Å on each side of the interface, and the same atoms of each slab alone, for up to three pairs of endings. The values are those of the pair with the highest work of separation less the cost of its two cuts, which is the potential's less what the bare slabs gain in DFT. Band edges are those of the unstrained bulk crystals in HSE06, plus any spin–orbit shift from r²SCAN in VASP, lined up by the atoms' potentials in each slab's middle, and followed to the interface along any field there.", "check_against_measurements": {"summary": "The barriers were compared with published measurements on 249 pairs, whatever face was measured and with a pair's two barriers related by its measured gap, and were 0.45 eV off for electrons and 0.53 for holes (root mean square), with the largest misses on wide gaps. Their differences between two substrates under one metal beat predicting none, though for electrons only narrowly without the gaps of over 5 eV, but those between two metals on one substrate didn't: they were 0.44 eV off against 0.38, though 70% of those measured at 0.2 eV or more had the right sign. The works were compared with those of 62 pairs, mostly from liquid drops on ceramics or glass and then raised by 28% (the median by which the solid metals' calculated surface energies exceed their liquids' measured surface tensions), and were 0.76 J/m² too high on average, most of all on nitrides, SiC and diamond, and their differences were worse than predicting none (1.04 against 0.54 J/m²). The dipole is unchecked. Where two metals' barriers were calculated to differ by 0.65 eV or more, the measured difference was typically a third of that, so a ranking of metals is the calculation's, and may not hold in real contacts. The 25 electron barriers that were calculated at 0.6 eV or less, with 1.5 eV or more for holes, were 0.5 eV too low on average. About a fifth of the library was added after this comparison: most of its magnets, ordered alloys and semimetals, every crystal of over 24 atoms, and those with Pr, Nd or a noble gas. Eleven electron barriers with those metals, seven of them Cr's, were then 0.77 eV off, or 0.43 without Cr on BN, which was 2.2 eV too low. Three more were stopped unfinished.", "properties": {"electron barrier": {"bar": "missed, with an error in a change of substrate of 0.63 eV, against a bar of 0.40 and 1.31 for predicting no change", "least_change_taken_as_resolved": "0.65 eV"}, "hole barrier": {"bar": "missed, with an error in a change of substrate of 0.80 eV, against a bar of 0.40 and 1.71 for predicting no change", "least_change_taken_as_resolved": "0.8 eV"}}, "failed": {"a barrier's change between two metals on one substrate": "an error of 0.44 eV, against a bar of 0.40 and 0.38 for predicting no change", "work of separation": "an error in a change of 1.04 J/m², against a bar of 0.45 and 0.54 for predicting no change"}}, "known_limit": "Against measurements of liquid metals on crystals with a gap, this method's works of separation did worse than predicting no change. They are those of ideal, clean faces, and can be many times the measured ones, above all on diamond, SiC and nitrides.", "warnings": ["Nothing tests how far the two crystals would react in time, or whether this interface could be grown. Other faces, endings or oxygen contents can give very different values."], "caution": "Some of these results are doubtful; see the notes after them.", "substrate": {"formula": "Ag5SbS4", "space_group": "Cmc2_1", "lattice_lengths_A": [7.787, 12.319, 8.581], "face": "(110)", "cells_in_the_ending": 1, "outer_planes_before_relaxing": "Ag, S at 0.6 Å, S at 1.1 Å, Ag at 1.8 Å (the cut goes through a plane of Ag₂, and leaves it partly filled, with Ag)", "on_the_relaxed_bare_face": "each element's outermost atom lies at a depth of 0.0 Å for S, 0.2 Å for Ag and 2.4 Å for Sb", "hse06_gap_eV": 1.48, "r2scan_rvv10_gap_without_spin_orbit_coupling_eV": 1.01, "spin_orbit_coupling_included": true, "bare_ionisation_energy_eV": 6.17, "bare_electron_affinity_eV": 4.69}, "film": {"formula": "TaO2", "space_group": "P4_2/mnm", "lattice_lengths_A": [4.948, 4.948, 2.853], "face": "(110)", "cells_in_the_ending": 1, "outer_planes_before_relaxing": "O, Ta₂O₂ at 1.5 Å", "on_the_relaxed_bare_face": "each element's outermost atom lies at a depth of 0.0 Å for O and 1.2 Å for Ta", "note": "The lattice lengths are the unstrained crystal's, and the bare levels the strained film's.", "bare_work_function_eV": 3.81}, "fit": "3 cells of TaO₂(110) on 1 of Ag₅SbS₄(110), with [1-10] along [1-10], in 62.5 Å² and 152 atoms; the film is strained by +4.1% and +0.2% in the plane and −0.2% along its normal", "values": {"electron_barrier_eV": 0.08, "hole_barrier_eV": 1.4, "work_of_separation_J_per_m2": 0.65, "shortest_distance_across_A": 2.37, "interface_dipole_eV": -0.96}, "standard_errors": {"electron_barrier_eV": 0.2, "hole_barrier_eV": 0.2, "interface_dipole_eV": 0.2}, "definitions": {"electron_barrier_eV": "The substrate's conduction edge less the Fermi level.", "hole_barrier_eV": "The Fermi level less the substrate's valence edge.", "work_of_separation_J_per_m2": "The energy to part the interface into two relaxed slabs, with the film still strained.", "shortest_distance_across_A": "The shortest distance between an atom of the substrate and one of the film.", "interface_dipole_eV": "How far joining raises the film's levels against the substrate's, from where a common vacuum level puts them.", "standard_errors": "Rough allowances for tied endings, a field in a slab, charge in r²SCAN's bands or a semimetal's gap on the k-mesh. They aren't statistical, and leave out the method's own error."}, "search": ["the learned potential PET-MAD, with D3's dispersion, relaxed 32 placings, and has a work of separation of 0.89 J/m² for this one", "Ag₅SbS₄ ends, before relaxing and in one cell of its face, in Ag, S at 0.6 Å, S at 1.1 Å, Ag at 1.8 Å (the cut goes through a plane of Ag₂, and leaves it partly filled, with Ag)", "TaO₂ ends, before relaxing and in one cell of its face, in O, Ta₂O₂ at 1.5 Å"], "other_endings": [], "bonding": "shortest distance across 2.37 Å (O–Ag, the film's atom first); contacts within 1.17 times their covalent radii and 0.7 Å of both atoms' shortest: O–Ag 1.6 per nm² at 2.37 Å, Ta–S 3.2 per nm² at 2.56–2.59 Å", "structure": {"cell_A": [[7.287, 0.0, 0.0], [0.0, 8.581, 0.0], [0.0, 0.0, 56.0]], "symbols": "Ag S S Ag Ag Ag Sb Ag S S S S Ag Sb Ag Ag Ag Ag S S S S Ag Ag Ag Ag Sb Ag S S S S Ag Sb Ag Ag Ag Ag S S S S Ag Ag Ag Ag Sb Ag S S S S Ag Sb Ag Ag Ag Ag S S S S Ag Ag Ag Ag Sb Ag S S S S Ag Sb Ag Ag Ag S S Ag O Ta Ta O O O O Ta Ta O O O O Ta Ta O O O O Ta Ta O O O O Ta Ta O O O O Ta Ta O O O O Ta Ta O O O O Ta Ta O O O O Ta Ta O O O O Ta Ta O O O O Ta Ta O O O O Ta Ta O O O", "substrate_atoms": 80, "positions_from_the_learned_potential_A": [[4.09, 6.18, 7.2], [1.92, 7.11, 6.96], [6.18, 5.13, 7.5], [2.86, 8.45, 8.65], [6.97, 7.24, 8.63], [1.98, 5.63, 9.03], [5.66, 3.69, 9.37], [2.18, 3.04, 10.57], [7.09, 0.34, 10.48], [4.01, 5.09, 10.59], [3.41, 0.97, 10.68], [0.25, 4.56, 10.73], [5.3, 7.21, 11.01], [1.73, 8.02, 11.73], [5.45, 1.29, 12.33], [0.45, 2.98, 12.77], [3.69, 4.24, 12.98], [6.63, 5.69, 13.09], [1.46, 0.87, 13.71], [4.86, 7.35, 13.73], [5.53, 3.06, 14.15], [1.64, 5.16, 14.16], [3.76, 1.4, 14.78], [6.7, 8.53, 14.89], [2.59, 7.24, 15.21], [5.05, 5.69, 15.6], [1.33, 3.68, 16.1], [5.16, 2.94, 16.84], [2.95, 0.31, 17.13], [7.0, 5.16, 17.21], [6.52, 0.87, 17.24], [3.27, 4.6, 17.33], [1.07, 7.24, 17.61], [4.9, 7.97, 18.35], [1.18, 1.4, 18.86], [3.64, 2.94, 19.24], [6.81, 4.24, 19.57], [2.47, 5.69, 19.67], [4.59, 0.87, 20.29], [0.7, 7.35, 20.31], [1.37, 3.06, 20.73], [4.77, 5.16, 20.74], [6.88, 1.4, 21.36], [2.54, 8.53, 21.47], [5.71, 7.24, 21.8], [0.89, 5.69, 22.18], [4.46, 3.68, 22.68], [1.0, 2.94, 23.42], [6.08, 0.31, 23.71], [2.84, 5.16, 23.79], [2.35, 0.87, 23.82], [6.4, 4.6, 23.91], [4.2, 7.24, 24.2], [0.74, 7.97, 24.94], [4.31, 1.4, 25.44], [6.77, 2.94, 25.82], [2.65, 4.24, 26.15], [5.6, 5.69, 26.25], [0.43, 0.87, 26.87], [3.83, 7.35, 26.89], [4.49, 3.06, 27.31], [0.61, 5.16, 27.33], [2.72, 1.4, 27.95], [5.54, 0.23, 27.92], [1.66, 7.14, 28.33], [4.52, 6.14, 28.93], [0.38, 3.85, 29.4], [4.09, 3.22, 29.8], [1.8, 0.29, 30.09], [6.06, 5.3, 30.69], [5.22, 1.09, 30.9], [2.29, 4.9, 30.56], [6.84, 7.65, 30.25], [3.41, 8.16, 31.75], [0.01, 1.31, 32.19], [2.37, 3.13, 32.14], [5.47, 3.59, 32.43], [2.19, 1.05, 33.36], [6.12, 3.29, 35.04], [3.94, 2.45, 34.43], [6.08, 1.69, 49.04], [2.45, 1.68, 47.51], [6.1, 3.12, 47.79], [0.96, 3.12, 47.89], [3.93, 3.12, 47.88], [6.08, 1.69, 46.31], [2.4, 1.69, 45.66], [6.06, 1.69, 44.19], [2.42, 3.12, 44.13], [4.49, 3.12, 44.24], [0.35, 3.12, 44.22], [2.43, 1.69, 42.68], [6.06, 1.69, 42.17], [2.43, 1.8, 40.66], [6.08, 3.04, 40.71], [0.82, 3.13, 40.75], [4.04, 3.12, 40.75], [6.07, 1.67, 39.18], [2.37, 1.39, 38.71], [6.01, 1.91, 37.22], [2.4, 3.13, 37.7], [4.43, 3.14, 37.62], [0.37, 3.11, 37.57], [2.51, 1.79, 36.21], [6.08, 4.55, 49.04], [2.45, 4.54, 47.51], [6.1, 5.98, 47.79], [0.96, 5.98, 47.89], [3.93, 5.98, 47.88], [6.08, 4.55, 46.31], [2.4, 4.55, 45.66], [6.06, 4.55, 44.19], [2.42, 5.98, 44.13], [4.49, 5.98, 44.24], [0.35, 5.98, 44.22], [2.43, 4.55, 42.68], [6.06, 4.55, 42.17], [2.43, 4.5, 40.64], [6.08, 6.05, 40.72], [0.87, 6.01, 40.68], [3.98, 6.02, 40.66], [6.07, 4.57, 39.3], [2.39, 4.89, 38.66], [6.04, 4.52, 37.33], [2.42, 5.96, 36.99], [4.48, 6.01, 36.97], [0.28, 6.04, 36.95], [2.4, 4.36, 36.09], [6.08, 7.41, 49.04], [2.45, 7.4, 47.51], [6.1, 0.26, 47.79], [0.96, 0.26, 47.89], [3.93, 0.26, 47.88], [6.08, 7.41, 46.31], [2.4, 7.41, 45.66], [6.06, 7.41, 44.19], [2.42, 0.26, 44.13], [4.49, 0.26, 44.24], [0.35, 0.26, 44.22], [2.43, 7.41, 42.68], [6.06, 7.41, 42.17], [2.43, 7.39, 40.63], [6.07, 0.25, 40.67], [0.89, 0.24, 40.68], [3.96, 0.24, 40.66], [6.07, 7.39, 39.13], [2.36, 7.44, 38.52], [6.0, 7.26, 37.27], [2.0, 0.27, 37.12], [4.89, 0.26, 36.89], [0.1, 0.29, 36.98], [2.43, 7.51, 35.86]], "relaxed_positions_A": [[4.09, 6.18, 7.2], [1.92, 7.11, 6.96], [6.18, 5.13, 7.5], [2.86, 8.45, 8.65], [6.97, 7.24, 8.63], [1.98, 5.63, 9.03], [5.66, 3.69, 9.37], [2.18, 3.04, 10.57], [7.09, 0.34, 10.48], [4.01, 5.09, 10.59], [3.41, 0.97, 10.68], [0.25, 4.56, 10.73], [5.3, 7.21, 11.01], [1.73, 8.02, 11.73], [5.45, 1.29, 12.33], [0.45, 2.98, 12.77], [3.69, 4.24, 12.98], [6.63, 5.69, 13.09], [1.46, 0.87, 13.71], [4.86, 7.35, 13.73], [5.53, 3.06, 14.15], [1.64, 5.16, 14.16], [3.76, 1.4, 14.78], [6.7, 8.53, 14.89], [2.59, 7.24, 15.21], [5.05, 5.69, 15.6], [1.33, 3.68, 16.1], [5.16, 2.94, 16.84], [2.95, 0.31, 17.13], [7.0, 5.16, 17.21], [6.52, 0.87, 17.24], [3.27, 4.6, 17.33], [1.07, 7.24, 17.61], [4.9, 7.97, 18.35], [1.18, 1.4, 18.86], [3.64, 2.94, 19.24], [6.81, 4.24, 19.57], [2.47, 5.69, 19.67], [4.59, 0.87, 20.29], [0.7, 7.35, 20.31], [1.37, 3.06, 20.73], [4.77, 5.16, 20.74], [6.88, 1.4, 21.36], [2.54, 8.53, 21.47], [5.71, 7.24, 21.8], [0.89, 5.69, 22.18], [4.46, 3.68, 22.68], [1.0, 2.94, 23.42], [6.08, 0.31, 23.71], [2.84, 5.16, 23.79], [2.35, 0.87, 23.82], [6.4, 4.6, 23.91], [4.2, 7.24, 24.2], [0.74, 7.97, 24.94], [4.31, 1.4, 25.44], [6.77, 2.94, 25.82], [2.65, 4.24, 26.15], [5.6, 5.69, 26.25], [0.43, 0.87, 26.87], [3.83, 7.35, 26.89], [4.49, 3.06, 27.31], [0.61, 5.16, 27.33], [2.72, 1.4, 27.95], [5.51, 0.28, 28.06], [1.66, 7.11, 28.3], [4.55, 6.09, 28.92], [0.57, 3.79, 29.46], [4.28, 3.2, 29.87], [1.86, 0.21, 30.07], [6.18, 5.23, 30.62], [5.3, 1.02, 30.78], [2.45, 4.94, 30.54], [6.89, 7.59, 30.25], [3.51, 8.11, 31.72], [0.25, 1.65, 31.81], [2.58, 3.19, 32.15], [5.8, 3.71, 32.56], [2.38, 1.07, 33.28], [6.33, 3.24, 34.99], [4.16, 2.38, 34.39], [6.28, 1.61, 48.96], [2.65, 1.61, 47.43], [6.31, 3.04, 47.71], [1.16, 3.04, 47.81], [4.13, 3.04, 47.8], [6.29, 1.61, 46.23], [2.6, 1.62, 45.58], [6.27, 1.62, 44.11], [2.62, 3.05, 44.05], [4.69, 3.04, 44.16], [0.55, 3.04, 44.14], [2.63, 1.62, 42.6], [6.27, 1.62, 42.09], [2.62, 1.75, 40.58], [6.26, 2.96, 40.64], [0.98, 3.05, 40.68], [4.28, 3.04, 40.68], [6.28, 1.61, 39.11], [2.57, 1.3, 38.63], [6.22, 1.86, 37.14], [2.62, 3.05, 37.67], [4.65, 3.06, 37.54], [0.6, 3.03, 37.49], [2.71, 1.7, 36.14], [6.28, 4.47, 48.96], [2.65, 4.47, 47.43], [6.31, 5.91, 47.71], [1.16, 5.9, 47.81], [4.13, 5.9, 47.8], [6.29, 4.47, 46.23], [2.6, 4.48, 45.58], [6.27, 4.48, 44.11], [2.62, 5.91, 44.05], [4.69, 5.9, 44.16], [0.55, 5.9, 44.14], [2.63, 4.48, 42.6], [6.27, 4.48, 42.09], [2.62, 4.33, 40.56], [6.43, 6.0, 40.66], [1.14, 5.96, 40.64], [4.11, 5.97, 40.61], [6.27, 4.51, 39.27], [2.58, 4.79, 38.61], [6.28, 4.49, 37.26], [2.68, 5.85, 36.94], [4.66, 5.91, 37.1], [0.58, 5.95, 37.04], [2.66, 4.26, 36.02], [6.28, 7.33, 48.96], [2.65, 7.33, 47.43], [6.31, 0.18, 47.71], [1.16, 0.18, 47.81], [4.13, 0.18, 47.8], [6.29, 7.34, 46.23], [2.6, 7.34, 45.58], [6.27, 7.34, 44.11], [2.62, 0.19, 44.05], [4.69, 0.18, 44.16], [0.55, 0.18, 44.14], [2.63, 7.34, 42.6], [6.27, 7.34, 42.09], [2.74, 7.36, 40.53], [6.37, 0.15, 40.59], [1.12, 0.15, 40.63], [4.15, 0.15, 40.62], [6.26, 7.27, 39.07], [2.61, 7.39, 38.5], [6.24, 7.16, 37.17], [2.23, 0.17, 37.04], [5.11, 0.2, 36.84], [0.33, 0.21, 36.93], [2.63, 7.39, 35.79]], "largest_force_eV_per_A": 0.031}, "notes_on_the_results": {"warnings": ["Ag₅SbS₄'s bare levels, and so the dipole, are those of its partly filled plane, and may be far from a real surface's. So may the line-up, where the crystals hardly bond.", "The Fermi level has reached r²SCAN's own conduction band, whose carriers hold it back, so the barriers are less sure. The edges are read just behind the relaxed atoms.", "The joined cell has rearranged, moving an atom of Ag in Ag₅SbS₄ by 2.0 Å, and another search could end elsewhere.", "The crystals have begun to react or mix, and the values include that. These atoms have lost at least half of their shortest bonds to their own crystal, and are bonded to the other: 1 S of Ag₅SbS₄ (from Ag to Ta)."]}, "run_times": ["structure search with the learned potential PET-MAD and D3 (152 atoms): 425 s on 16 vCPUs (AMD EPYC).", "r²SCAN+rVV10 potentials and edges of a bulk crystal in our DFT code (20 atoms): 12 s on 16 vCPUs (AMD EPYC).", "HSE06 band edges of a bulk crystal in our DFT code (20 atoms): 11 s on 60 vCPUs (AMD EPYC).", "r²SCAN+rVV10 relaxation of a slab in our DFT code, 5 runs (72 to 152 atoms): 67 to 1,827 s each on 16 vCPUs (AMD EPYC, Intel Xeon).", "r²SCAN+rVV10 single point of a slab in our DFT code (152 atoms): 368 s on 60 vCPUs (AMD EPYC).", "r²SCAN+rVV10 single point of a slab in our DFT code, 2 runs (72 to 80 atoms): 96 to 143 s each on 16 vCPUs (AMD EPYC, Intel Xeon)."]}